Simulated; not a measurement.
{"formula": "LuSeAt", "space_group": "Pmmn", "property": "orbital make-up of the electronic states", "method": {"name": "r²SCAN+rVV10, with Löwdin's projections of the states", "program": "our DFT code", "known_error": "In our tests on 61 crystals, our DFT code and VASP agreed within 0.05 eV on a centre and 1 point on a share nine times in ten, but another choice of orbitals often changes a share by 10 to 60% of itself, and typically moves a centre by 0.1 eV, or by 0.3 for an early metal's d and 0.7 for a metal's p."}, "notes": ["Our DFT code projects the states on free atoms' orbitals, made orthogonal by Löwdin's method, and our own script averages over energy, so counts and shares are approximate.", "A shell's centre is the mean energy of the middle 80% of its filled states, over all its element's atoms, and its marks are the means around their 10% and 90% points. Its count includes its share of the bonds, so a formally empty shell has one too.", "Energies are from the valence-band top, and states are counted down to −12 eV, or −17 for Lu 5d, Se 4p and At 6p. A shell may have gaps between its marks, so its centre is a mean and needn't be a level. Weight in a distant band can pull a mark far out, and the centre too.", "The shares of the highest filled and the lowest empty state are means over any states that are degenerate with them. Those within 0.3 eV can differ, since a flatter band nearby can outweigh that state.", "The rest of the states lies in shells that aren't named, such as most elements' outer s, or in no orbital, as between the atoms. Most metals' empty p shells aren't projected on, so their neighbours' counts and shares take in part of that weight.", "The d shell of Lu is wide enough to take in part of the neighbours' states, so its weight in the filled states can be too high.", "r²SCAN puts Lu's filled 4f levels too high, so their centre is too shallow.", "These states are calculated without spin–orbit coupling, which would split At 6p, Lu 4f and Se 4p.", "The remaining notes are on the crystal's structure and ground state.", "Nearly all the compounds of At from which the hull is built are copies of like elements' compounds, so a missing competing phase is likelier than usual.", "Spin–orbit coupling, left out unless a result names it, is strong in At. In our r²SCAN tests it raised four astatides' formation energies by 0.2 eV per At atom, lowered KAtF₄'s by as much, and narrowed the astatides' gaps by up to 0.9 eV.", "The gap in r²SCAN+rVV10 is typically 20 to 30% too narrow, by our tests.", "With spin–orbit coupling a gap in r²SCAN+rVV10 is usually too narrow, so it needn't be nearer the real one than the gap without."], "structure": {"origin_choice": 2, "cell": {"a": 4.156, "b": 5.517, "c": 9.134}, "sites": [["Lu", "2a", 0.25, 0.25, 0.1174], ["Se", "2b", 0.25, 0.75, 0.088], ["At", "2b", 0.25, 0.75, 0.6362]], "relaxed_in": "r²SCAN+rVV10", "starting_structure": "a guess, made by putting other elements into another crystal's structure, with its cell estimated from like compounds, by learned potentials and a fit to DFT's volumes"}, "values": {"filled_shells": {"Lu 5d": {"electrons_per_atom": 1.9, "centre_eV": null, "lower_mark_eV": null, "upper_mark_eV": -1.1}, "Lu 4f": {"electrons_per_atom": 14.0, "centre_eV": -4.59, "lower_mark_eV": -4.6, "upper_mark_eV": -4.6}, "Se 4p": {"electrons_per_atom": 4.7, "centre_eV": -2.34, "lower_mark_eV": -3.9, "upper_mark_eV": -0.9}, "At 6p": {"electrons_per_atom": 5.2, "centre_eV": -1.59, "lower_mark_eV": -3.0, "upper_mark_eV": -0.6}}, "shares_within_0.3_eV_of_the_valence_band_top_percent": {"At 6p": 66, "Se 4p": 28, "Lu 5d": 4, "Lu 4f": 1, "the rest": 1}, "shares_within_0.3_eV_of_the_conduction_band_bottom_percent": {"Lu 5d": 78, "Se 4p": 7, "At 6p": 7, "the rest": 7}, "shares_of_the_highest_filled_state_percent": {"At 6p": 62, "Se 4p": 35, "Lu 4f": 1, "the rest": 1}, "shares_of_the_lowest_empty_state_percent": {"Lu 5d": 74, "Se 4p": 10, "the rest": 15}}, "ground_state": {"method": "r²SCAN+rVV10", "program": "our DFT code", "energy_above_hull_meV_per_atom": 0, "magnetic_order": "none"}, "notes_on_the_results": {"notes": ["Part of Lu 5d lies far down, among the s bands, which pull its lower mark down to −12.3 eV, and can pull its centre too, which comes out at −3.33 eV, so neither is given as a value."]}, "run_times": {"this_property": ["Our DFT code, r²SCAN+rVV10 single point with density of states (6 atoms, 90 k-points, 780-point k-mesh for the density of states): 26 s on 16 vCPUs (Intel Xeon)."]}}